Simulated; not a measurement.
{"material": "P-3m1 ZrSe₂(0001) on Fm-3m GeTe(111)", "family": "junctions of semiconductors and insulators", "design": {"substrate": "GeTe Fm-3m", "film": "ZrSe2", "fit": 1}, "method": "One abrupt interface between two stoichiometric slabs in vacuum, at 0 K, with the film strained to the substrate. Indices are on the axes of each space group's standard setting. Each crystal was relaxed beforehand in r²SCAN+rVV10 in VASP. The learned potential PET-MAD ranked its faces and endings, and with D3 chose the arrangement, and but for magnetic metals and some other magnets set the film's thinning and inner displacements and each slab's far face, which DFT holds as they are. r²SCAN+rVV10 in our DFT code (PAW, 480 eV, dipole correction) relaxed up to 6 Å on each side of the interface, and the same atoms of each slab alone, for up to three pairs of endings. The values are those of the pair with the highest work of separation less the cost of its two cuts, which is the potential's less what the bare slabs gain in DFT. Band edges are those of the unstrained bulk crystals in HSE06, plus any spin–orbit shift from r²SCAN in VASP, lined up by the atoms' potentials in each slab's middle, and followed to the interface along any field there.", "check_against_measurements": {"summary": "The valence offsets were compared with published measurements on 103 pairs, whatever face was measured, and the conduction offsets on 40, many of them derived from measured gaps. They were 0.91 and 0.93 eV off (root mean square). Half of the valence offsets were within 0.38 eV, but 19 missed by over 1 eV, and the worst by 3.9 eV. Sorted afterwards, those with a face that is said to be made neutral by a partly filled plane, or with a warning of a field, did no better than predicting no change, and those with a gap of over 6 eV were about 1.2 eV off. The work and the dipole are unchecked. About a fifth of the library was added after this comparison: most of its magnets, ordered alloys and semimetals, every crystal of over 24 atoms, and those with Pr, Nd or a noble gas.", "properties": {"valence offset": {"bar": "missed, with a mean error in a change of 0.92 eV, against a bar of 0.35 and 1.76 for predicting no change", "least_change_taken_as_resolved": "0.95 eV"}, "conduction offset": {"bar": "missed, with a mean error in a change of 0.70 eV, against a bar of 0.35 and 1.42 for predicting no change", "least_change_taken_as_resolved": "0.95 eV"}}}, "known_limit": "Our DFT code often warns that a k-mesh, which is shifted off Γ, lacks the crystal's symmetry. For 107 bulk crystals with that warning, the HSE06 gaps were within 0.1 eV of VASP's. Its effect on the slabs is untested.", "warnings": ["Spin–orbit coupling may close or invert GeTe's gap, which these edges don't allow for, so they may be out by a few tenths of an eV.", "Nothing tests how far the two crystals would react in time, or whether this interface could be grown. Other faces, endings or oxygen contents can give very different values."], "caution": "Some of these results are doubtful; see the notes after them.", "substrate": {"formula": "GeTe", "space_group": "Fm-3m", "lattice_lengths_A": [5.945, 5.945, 5.945], "face": "(111)", "cells_in_the_ending": 2, "outer_planes_before_relaxing": "Ge, Te₂ at 1.7 Å", "on_the_relaxed_bare_face": "each element's outermost atom lies at a depth of 0.0 Å for Ge and 1.3 Å for Te", "hse06_gap_eV": 0.28, "r2scan_rvv10_gap_without_spin_orbit_coupling_eV": 0.12, "spin_orbit_coupling_included": true, "bare_ionisation_energy_eV": 4.43, "bare_electron_affinity_eV": 4.15}, "film": {"formula": "ZrSe2", "space_group": "P-3m1", "lattice_lengths_A": [3.796, 3.796, 6.192], "face": "(0001)", "cells_in_the_ending": 1, "outer_planes_before_relaxing": "Se, Zr at 1.6 Å", "on_the_relaxed_bare_face": "each element's outermost atom lies at a depth of 0.0 Å for Se and 1.6 Å for Zr", "note": "The lattice lengths are the unstrained crystal's, and the bare levels the strained film's.", "hse06_gap_eV": 0.85, "r2scan_rvv10_gap_without_spin_orbit_coupling_eV": 0.6, "spin_orbit_coupling_included": true, "bare_ionisation_energy_eV": 5.76, "bare_electron_affinity_eV": 4.91}, "fit": "8 cells of ZrSe₂(0001) on 6 of GeTe(111), with [11-20] along [1-21], in 91.8 Å² and 180 atoms; the film is strained by −4.1% and −4.1% in the plane and +3.8% along its normal", "values": {"valence_offset_eV": -0.59, "conduction_offset_eV": -0.02, "work_of_separation_J_per_m2": 0.32, "shortest_distance_across_A": 2.88, "interface_dipole_eV": 0.74, "alignment": "between types I and II, as the two conduction edges are nearly level"}, "standard_errors": {"valence_offset_eV": 0.2, "conduction_offset_eV": 0.2, "interface_dipole_eV": 0.2}, "definitions": {"valence_offset_eV": "The film's valence edge less the substrate's.", "conduction_offset_eV": "The film's conduction edge less the substrate's.", "work_of_separation_J_per_m2": "The energy to part the interface into two relaxed slabs, with the film still strained.", "shortest_distance_across_A": "The shortest distance between an atom of the substrate and one of the film.", "interface_dipole_eV": "How far joining raises the film's levels against the substrate's, from where a common vacuum level puts them.", "standard_errors": "Rough allowances for tied endings, a field in a slab, charge in r²SCAN's bands or a semimetal's gap on the k-mesh. They aren't statistical, and leave out the method's own error."}, "search": ["the learned potential PET-MAD, with D3's dispersion, relaxed 32 placings, and has a work of separation of 0.42 J/m² for this one", "GeTe(111) is made neutral by a partly filled outer plane, and ends, before relaxing and in 2 cells of its face, in Ge, Te₂ at 1.7 Å", "ZrSe₂ ends, before relaxing and in one cell of its face, in Se, Zr at 1.6 Å"], "other_endings": [], "bonding": "shortest distance across 2.88 Å (Se–Ge, the film's atom first); contacts within 1.17 times their covalent radii and 0.7 Å of both atoms' shortest: none", "structure": {"cell_A": [[0.0, 7.281, 0.0], [-12.611, 0.0, 0.0], [0.0, 0.0, 61.44]], "symbols": "Ge Te Te Ge Ge Te Te Ge Ge Te Te Ge Ge Te Te Ge Ge Te Te Ge Ge Te Te Ge Ge Te Te Ge Ge Te Te Ge Ge Te Te Ge Ge Te Te Ge Ge Te Te Ge Ge Te Te Ge Ge Te Te Ge Ge Te Te Ge Ge Te Te Ge Ge Te Te Ge Ge Te Te Ge Ge Te Te Ge Ge Te Te Ge Ge Te Te Ge Ge Te Te Ge Se Zr Se Se Zr Se Se Zr Se Se Zr Se Se Zr Se Se Zr Se Se Zr Se Se Zr Se Se Zr Se Se Zr Se Se Zr Se Se Zr Se Se Zr Se Se Zr Se Se Zr Se Se Zr Se Se Zr Se Se Zr Se Se Zr Se Se Zr Se Se Zr Se Se Zr Se Se Zr Se Se Zr Se Se Zr Se Se Zr Se Se Zr Se Se Zr Se Se Zr Se Se Zr Se Se Zr Se Se Zr Se", "substrate_atoms": 84, "positions_from_the_learned_potential_A": [[-6.29, 6.06, 6.58], [-8.39, 4.82, 7.95], [-6.3, 1.15, 7.97], [-8.4, 0.04, 9.5], [-6.3, 3.71, 10.02], [-6.3, 6.01, 11.57], [-8.4, 2.41, 11.49], [-6.31, 1.21, 13.25], [-4.2, 4.85, 13.25], [-8.41, 7.28, 14.97], [-6.31, 3.64, 14.97], [-8.41, 2.43, 16.68], [-6.31, 6.07, 16.68], [-6.31, 1.21, 18.4], [-4.2, 4.85, 18.4], [-6.31, 3.64, 20.12], [-8.41, 7.28, 20.12], [-8.41, 2.43, 21.83], [-6.31, 6.07, 21.83], [-8.41, 4.85, 23.55], [-6.31, 1.21, 23.55], [-6.31, 3.66, 25.17], [-8.37, 0.01, 25.22], [-6.31, 6.1, 26.79], [-8.39, 2.35, 27.29], [-8.36, 4.88, 28.82], [-6.32, 1.08, 28.69], [-6.34, 3.55, 30.17], [-2.09, 6.06, 6.58], [-4.19, 4.82, 7.95], [-2.1, 1.15, 7.97], [-4.2, 0.04, 9.5], [-2.1, 3.71, 10.02], [-2.1, 6.01, 11.57], [-4.2, 2.41, 11.49], [-2.1, 1.21, 13.25], [-0.0, 4.85, 13.25], [-4.2, 7.28, 14.97], [-2.1, 3.64, 14.97], [-4.2, 2.43, 16.68], [-2.1, 6.07, 16.68], [-2.1, 1.21, 18.4], [-0.0, 4.85, 18.4], [-2.1, 3.64, 20.12], [-4.2, 7.28, 20.12], [-4.2, 2.43, 21.83], [-2.1, 6.07, 21.83], [-4.2, 4.85, 23.55], [-2.1, 1.21, 23.55], [-2.11, 3.7, 25.19], [-4.25, 0.01, 25.22], [-2.03, 5.96, 26.82], [-4.23, 2.35, 27.29], [-4.27, 4.86, 28.86], [-2.13, 1.26, 28.87], [-2.1, 3.68, 30.19], [-10.49, 6.06, 6.58], [-12.6, 4.82, 7.95], [-10.5, 1.15, 7.97], [-12.6, 0.04, 9.5], [-10.5, 3.71, 10.02], [-10.51, 6.01, 11.57], [-12.61, 2.41, 11.49], [-10.51, 1.21, 13.25], [-8.41, 4.85, 13.25], [0.0, 7.28, 14.97], [-10.51, 3.64, 14.97], [0.0, 2.43, 16.68], [-10.51, 6.07, 16.68], [-10.51, 1.21, 18.4], [-8.41, 4.85, 18.4], [-10.51, 3.64, 20.12], [0.0, 7.28, 20.12], [0.0, 2.43, 21.83], [-10.51, 6.07, 21.83], [0.0, 4.85, 23.55], [-10.51, 1.21, 23.55], [-10.51, 3.7, 25.2], [-0.01, 7.27, 25.27], [-10.58, 5.95, 26.83], [-0.0, 2.4, 27.36], [-0.01, 5.01, 28.62], [-10.5, 1.29, 28.9], [-10.5, 3.72, 30.19], [-4.17, 4.84, 54.86], [-5.22, 3.02, 53.23], [-3.11, 3.02, 51.6], [-4.16, 4.84, 48.59], [-5.21, 3.02, 46.95], [-3.11, 3.02, 45.31], [-4.16, 4.84, 42.16], [-5.21, 3.02, 40.52], [-3.11, 3.02, 38.88], [-4.15, 4.86, 35.91], [-5.25, 3.02, 34.35], [-3.16, 3.02, 32.64], [-1.01, 3.02, 54.86], [-2.06, 1.19, 53.23], [-12.57, 1.2, 51.6], [-1.01, 3.02, 48.59], [-2.06, 1.2, 46.95], [-12.57, 1.2, 45.31], [-1.01, 3.02, 42.16], [-2.06, 1.2, 40.52], [-12.57, 1.2, 38.88], [-1.01, 3.02, 35.88], [-2.04, 1.18, 34.24], [-12.57, 1.22, 32.57], [-4.17, 1.2, 54.86], [-5.22, 6.66, 53.23], [-3.11, 6.66, 51.6], [-4.16, 1.2, 48.59], [-5.21, 6.66, 46.95], [-3.11, 6.66, 45.31], [-4.16, 1.2, 42.16], [-5.21, 6.66, 40.52], [-3.11, 6.66, 38.88], [-4.13, 1.21, 35.91], [-5.18, 6.69, 34.29], [-3.11, 6.65, 32.61], [-1.01, 6.66, 54.86], [-2.06, 4.84, 53.23], [-12.57, 4.84, 51.6], [-1.01, 6.66, 48.59], [-2.06, 4.84, 46.95], [-12.57, 4.84, 45.31], [-1.01, 6.66, 42.16], [-2.06, 4.84, 40.52], [-12.57, 4.84, 38.88], [-0.98, 6.68, 35.88], [-2.06, 4.86, 34.29], [-12.58, 4.82, 32.59], [-10.47, 4.84, 54.86], [-11.52, 3.02, 53.23], [-9.42, 3.02, 51.6], [-10.47, 4.84, 48.59], [-11.52, 3.02, 46.95], [-9.42, 3.02, 45.31], [-10.47, 4.84, 42.16], [-11.52, 3.02, 40.52], [-9.42, 3.02, 38.88], [-10.48, 4.85, 35.87], [-11.54, 3.02, 34.28], [-9.38, 3.02, 32.61], [-7.32, 3.02, 54.86], [-8.37, 1.19, 53.23], [-6.27, 1.2, 51.6], [-7.32, 3.02, 48.59], [-8.36, 1.2, 46.95], [-6.27, 1.2, 45.31], [-7.32, 3.02, 42.16], [-8.36, 1.2, 40.52], [-6.27, 1.2, 38.88], [-7.35, 3.03, 35.91], [-8.36, 1.17, 34.27], [-6.25, 1.23, 32.65], [-10.47, 1.2, 54.86], [-11.52, 6.66, 53.23], [-9.42, 6.66, 51.6], [-10.47, 1.2, 48.59], [-11.52, 6.66, 46.95], [-9.42, 6.66, 45.31], [-10.47, 1.2, 42.16], [-11.52, 6.66, 40.52], [-9.42, 6.66, 38.88], [-10.47, 1.2, 35.87], [-11.51, 6.66, 34.22], [-9.4, 6.65, 32.58], [-7.32, 6.66, 54.86], [-8.37, 4.84, 53.23], [-6.27, 4.84, 51.6], [-7.32, 6.66, 48.59], [-8.36, 4.84, 46.95], [-6.27, 4.84, 45.31], [-7.32, 6.66, 42.16], [-8.36, 4.84, 40.52], [-6.27, 4.84, 38.88], [-7.3, 6.67, 35.9], [-8.39, 4.86, 34.28], [-6.26, 4.87, 32.66]], "relaxed_positions_A": [[-6.29, 6.06, 6.58], [-8.39, 4.82, 7.95], [-6.3, 1.15, 7.97], [-8.4, 0.04, 9.5], [-6.3, 3.71, 10.02], [-6.3, 6.01, 11.57], [-8.4, 2.41, 11.49], [-6.31, 1.21, 13.25], [-4.2, 4.85, 13.25], [-8.41, 7.28, 14.97], [-6.31, 3.64, 14.97], [-8.41, 2.43, 16.68], [-6.31, 6.07, 16.68], [-6.31, 1.21, 18.4], [-4.2, 4.85, 18.4], [-6.31, 3.64, 20.12], [-8.41, 7.28, 20.12], [-8.41, 2.43, 21.83], [-6.31, 6.07, 21.83], [-8.41, 4.85, 23.55], [-6.31, 1.21, 23.55], [-6.3, 3.67, 25.21], [-8.4, 0.03, 25.25], [-6.31, 6.08, 26.74], [-8.4, 2.38, 27.23], [-8.37, 4.91, 28.75], [-6.31, 1.13, 28.68], [-6.33, 3.54, 30.04], [-2.09, 6.06, 6.58], [-4.19, 4.82, 7.95], [-2.1, 1.15, 7.97], [-4.2, 0.04, 9.5], [-2.1, 3.71, 10.02], [-2.1, 6.01, 11.57], [-4.2, 2.41, 11.49], [-2.1, 1.21, 13.25], [0.0, 4.85, 13.25], [-4.2, 7.28, 14.97], [-2.1, 3.64, 14.97], [-4.2, 2.43, 16.68], [-2.1, 6.07, 16.68], [-2.1, 1.21, 18.4], [0.0, 4.85, 18.4], [-2.1, 3.64, 20.12], [-4.2, 7.28, 20.12], [-4.2, 2.43, 21.83], [-2.1, 6.07, 21.83], [-4.2, 4.85, 23.55], [-2.1, 1.21, 23.55], [-2.11, 3.68, 25.21], [-4.21, 0.03, 25.25], [-2.06, 6.01, 26.77], [-4.21, 2.37, 27.23], [-4.23, 4.88, 28.8], [-2.11, 1.24, 28.79], [-2.07, 3.65, 30.04], [-10.49, 6.06, 6.58], [-12.6, 4.82, 7.95], [-10.5, 1.15, 7.97], [-12.6, 0.04, 9.5], [-10.5, 3.71, 10.02], [-10.51, 6.01, 11.57], [-12.61, 2.41, 11.49], [-10.51, 1.21, 13.25], [-8.41, 4.85, 13.25], [0.0, 7.28, 14.97], [-10.51, 3.64, 14.97], [0.0, 2.43, 16.68], [-10.51, 6.07, 16.68], [-10.51, 1.21, 18.4], [-8.41, 4.85, 18.4], [-10.51, 3.64, 20.12], [0.0, 7.28, 20.12], [0.0, 2.43, 21.83], [-10.51, 6.07, 21.83], [0.0, 4.85, 23.55], [-10.51, 1.21, 23.55], [-10.5, 3.68, 25.21], [-0.0, 7.31, 25.26], [-10.55, 6.01, 26.77], [0.0, 2.41, 27.27], [-0.01, 5.01, 28.61], [-10.5, 1.29, 28.83], [-10.52, 3.72, 30.04], [-4.17, 4.85, 54.85], [-5.22, 3.02, 53.22], [-3.12, 3.03, 51.59], [-4.17, 4.85, 48.58], [-5.22, 3.03, 46.94], [-3.12, 3.02, 45.3], [-4.17, 4.85, 42.15], [-5.22, 3.03, 40.51], [-3.12, 3.02, 38.87], [-4.16, 4.86, 35.91], [-5.24, 3.03, 34.33], [-3.14, 3.03, 32.64], [-1.02, 3.03, 54.85], [-2.07, 1.2, 53.22], [-12.58, 1.21, 51.59], [-1.02, 3.03, 48.58], [-2.07, 1.21, 46.94], [-12.58, 1.2, 45.3], [-1.02, 3.03, 42.15], [-2.07, 1.21, 40.51], [-12.58, 1.2, 38.87], [-1.02, 3.02, 35.88], [-2.05, 1.2, 34.24], [-12.57, 1.22, 32.57], [-4.17, 1.21, 54.85], [-5.22, 6.66, 53.22], [-3.12, 6.67, 51.59], [-4.17, 1.21, 48.58], [-5.22, 6.67, 46.94], [-3.12, 6.67, 45.3], [-4.17, 1.21, 42.15], [-5.22, 6.67, 40.51], [-3.12, 6.67, 38.87], [-4.15, 1.2, 35.91], [-5.2, 6.68, 34.28], [-3.11, 6.66, 32.6], [-1.02, 6.67, 54.85], [-2.07, 4.84, 53.22], [-12.58, 4.85, 51.59], [-1.02, 6.67, 48.58], [-2.07, 4.85, 46.94], [-12.58, 4.84, 45.3], [-1.02, 6.67, 42.15], [-2.07, 4.85, 40.51], [-12.58, 4.84, 38.87], [-0.99, 6.67, 35.87], [-2.06, 4.86, 34.28], [-12.58, 4.83, 32.6], [-10.48, 4.85, 54.85], [-11.53, 3.02, 53.22], [-9.43, 3.03, 51.59], [-10.47, 4.85, 48.58], [-11.52, 3.03, 46.94], [-9.42, 3.02, 45.3], [-10.47, 4.85, 42.15], [-11.52, 3.03, 40.51], [-9.42, 3.02, 38.87], [-10.49, 4.85, 35.87], [-11.53, 3.02, 34.27], [-9.4, 3.02, 32.62], [-7.32, 3.03, 54.85], [-8.38, 1.2, 53.22], [-6.27, 1.21, 51.59], [-7.32, 3.03, 48.58], [-8.37, 1.21, 46.94], [-6.27, 1.2, 45.3], [-7.32, 3.03, 42.15], [-8.37, 1.21, 40.51], [-6.27, 1.2, 38.87], [-7.34, 3.02, 35.91], [-8.36, 1.18, 34.26], [-6.25, 1.22, 32.64], [-10.48, 1.21, 54.85], [-11.53, 6.66, 53.22], [-9.43, 6.67, 51.59], [-10.47, 1.21, 48.58], [-11.52, 6.67, 46.94], [-9.42, 6.67, 45.3], [-10.47, 1.21, 42.15], [-11.52, 6.67, 40.51], [-9.42, 6.67, 38.87], [-10.48, 1.19, 35.87], [-11.52, 6.67, 34.21], [-9.39, 6.66, 32.59], [-7.32, 6.67, 54.85], [-8.38, 4.84, 53.22], [-6.27, 4.85, 51.59], [-7.32, 6.67, 48.58], [-8.37, 4.85, 46.94], [-6.27, 4.84, 45.3], [-7.32, 6.67, 42.15], [-8.37, 4.85, 40.51], [-6.27, 4.84, 38.87], [-7.32, 6.67, 35.9], [-8.38, 4.85, 34.28], [-6.26, 4.85, 32.66]], "largest_force_eV_per_A": 0.043}, "notes_on_the_results": {"warnings": ["GeTe's bare levels, and so the dipole, are those of its partly filled plane, and may be far from a real surface's. So may the line-up, where the crystals hardly bond.", "In the slab of ZrSe₂, the elements' potentials have shifted from the bulk's by amounts that differ by 0.43 eV, and their mean places its edges.", "In r²SCAN's narrower gaps the two crystals' bands overlap, so charge that passes between them may make the offsets too small."]}, "run_times": ["structure search with the learned potential PET-MAD and D3 (180 atoms): 190 s on 16 vCPUs (AMD EPYC).", "r²SCAN+rVV10 potentials and edges of a bulk crystal in our DFT code, 2 runs (2 to 3 atoms): 3 to 6 s each on 16 vCPUs (AMD EPYC).", "HSE06 band edges of a bulk crystal in our DFT code, 2 runs (2 to 3 atoms): 5 to 7 s each on 16 vCPUs (AMD EPYC).", "r²SCAN+rVV10 relaxation of a slab in our DFT code, 3 runs (84 to 180 atoms): 89 to 837 s each on 16 vCPUs (AMD EPYC, Intel Xeon).", "r²SCAN+rVV10 single point of a slab in our DFT code, 3 runs (84 to 180 atoms): 121 to 469 s each on 16 vCPUs (AMD EPYC, Intel Xeon)."]}